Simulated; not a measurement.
{"material": "Pmn2₁ Cu₂HgSiS₄(110) on Pna2₁ ZnGeN₂(100)", "family": "junctions of semiconductors and insulators", "design": {"substrate": "ZnGeN2", "film": "Cu2HgSiS4", "fit": 1}, "method": "One abrupt interface between two stoichiometric slabs in vacuum, at 0 K, with the film strained to the substrate. Indices are on the axes of each space group's standard setting. Each crystal was relaxed beforehand in r²SCAN+rVV10 in VASP. The learned potential PET-MAD ranked its faces and endings, and with D3 chose the arrangement, and but for magnetic metals and some other magnets set the film's thinning and inner displacements and each slab's far face, which DFT holds as they are. r²SCAN+rVV10 in our DFT code (PAW, 480 eV, dipole correction) relaxed up to 6 Å on each side of the interface, and the same atoms of each slab alone, for up to three pairs of endings. The values are those of the pair with the highest work of separation less the cost of its two cuts, which is the potential's less what the bare slabs gain in DFT. Band edges are those of the unstrained bulk crystals in HSE06, plus any spin–orbit shift from r²SCAN in VASP, lined up by the atoms' potentials in each slab's middle, and followed to the interface along any field there.", "check_against_measurements": {"summary": "The valence offsets were compared with published measurements on 103 pairs, whatever face was measured, and the conduction offsets on 40, many of them derived from measured gaps. They were 0.91 and 0.93 eV off (root mean square). Half of the valence offsets were within 0.38 eV, but 19 missed by over 1 eV, and the worst by 3.9 eV. Sorted afterwards, those with a face that is said to be made neutral by a partly filled plane, or with a warning of a field, did no better than predicting no change, and those with a gap of over 6 eV were about 1.2 eV off. The work and the dipole are unchecked. About a fifth of the library was added after this comparison: most of its magnets, ordered alloys and semimetals, every crystal of over 24 atoms, and those with Pr, Nd or a noble gas.", "properties": {"valence offset": {"bar": "missed, with a mean error in a change of 0.92 eV, against a bar of 0.35 and 1.76 for predicting no change", "least_change_taken_as_resolved": "0.95 eV"}, "conduction offset": {"bar": "missed, with a mean error in a change of 0.70 eV, against a bar of 0.35 and 1.42 for predicting no change", "least_change_taken_as_resolved": "0.95 eV"}}}, "warnings": ["Nothing tests how far the two crystals would react in time, or whether this interface could be grown. Other faces, endings or oxygen contents can give very different values."], "caution": "Some of these results are doubtful; see the notes after them.", "substrate": {"formula": "ZnGeN2", "space_group": "Pna2_1", "lattice_lengths_A": [5.439, 6.42, 5.182], "face": "(100)", "cells_in_the_ending": 1, "outer_planes_before_relaxing": "ZnGeN₂, ZnGeN₂ at 1.0 Å, ZnGeN₂ at 2.8 Å", "on_the_relaxed_bare_face": "each element's outermost atom lies at a depth of 0.0 Å for N, 0.3 Å for Zn and 0.5 Å for Ge", "hse06_gap_eV": 3.26, "r2scan_rvv10_gap_without_spin_orbit_coupling_eV": 2.27, "spin_orbit_coupling_included": true, "bare_ionisation_energy_eV": 6.77, "bare_electron_affinity_eV": 3.5}, "film": {"formula": "Cu2HgSiS4", "space_group": "Pmn2_1", "lattice_lengths_A": [7.58, 6.42, 6.249], "face": "(110)", "cells_in_the_ending": 1, "outer_planes_before_relaxing": "HgS, CuS at 0.4 Å, CuS at 1.2 Å, SiS at 1.7 Å", "on_the_relaxed_bare_face": "each element's outermost atom lies at a depth of 0.0 Å for S, 0.6 Å for Hg, 0.9 Å for Cu and 1.6 Å for Si", "note": "The lattice lengths are the unstrained crystal's, and the bare levels the strained film's.", "hse06_gap_eV": 1.64, "r2scan_rvv10_gap_without_spin_orbit_coupling_eV": 0.74, "spin_orbit_coupling_included": true, "bare_ionisation_energy_eV": 5.82, "bare_electron_affinity_eV": 4.18}, "fit": "1 cell of Cu₂HgSiS₄(110) on 2 of ZnGeN₂(100), with [001] along [010], in 66.5 Å² and 192 atoms; the film is strained by +4.3% and +2.7% in the plane and −3.2% along its normal", "values": {"valence_offset_eV": 1.1, "conduction_offset_eV": -0.53, "work_of_separation_J_per_m2": 0.99, "shortest_distance_across_A": 1.72, "interface_dipole_eV": 0.15, "alignment": "straddling (type I), with the lower conduction edge in Cu₂HgSiS₄ and the higher valence edge in Cu₂HgSiS₄"}, "standard_errors": {}, "definitions": {"valence_offset_eV": "The film's valence edge less the substrate's.", "conduction_offset_eV": "The film's conduction edge less the substrate's.", "work_of_separation_J_per_m2": "The energy to part the interface into two relaxed slabs, with the film still strained.", "shortest_distance_across_A": "The shortest distance between an atom of the substrate and one of the film.", "interface_dipole_eV": "How far joining raises the film's levels against the substrate's, from where a common vacuum level puts them."}, "search": ["the learned potential PET-MAD, with D3's dispersion, relaxed 32 placings, and has a work of separation of 1.03 J/m² for this one", "ZnGeN₂ ends, before relaxing and in one cell of its face, in ZnGeN₂, ZnGeN₂ at 1.0 Å, ZnGeN₂ at 2.8 Å", "Cu₂HgSiS₄ ends, before relaxing and in one cell of its face, in HgS, CuS at 0.4 Å, CuS at 1.2 Å, SiS at 1.7 Å"], "other_endings": [], "bonding": "shortest distance across 1.72 Å (Si–N, the film's atom first); contacts within 1.17 times their covalent radii and 0.7 Å of both atoms' shortest: Si–N 1.5 per nm² at 1.72 Å, Cu–N 1.5 per nm² at 1.86 Å, S–Zn 3.0 per nm² at 2.36–2.48 Å, S–Ge 1.5 per nm² at 2.47 Å, Cu–Ge 1.5 per nm² at 2.51 Å", "structure": {"cell_A": [[0.0, 6.42, 0.0], [-10.364, 0.0, 0.0], [0.0, 0.0, 56.0]], "symbols": "N Zn Ge N N Ge Zn N N Zn Ge N N Ge Zn N N Zn Ge N N Ge Zn N N Zn Ge N N Ge Zn N N Zn Ge N N Ge Zn N N Zn Ge N N Ge Zn N N Zn Ge N N Ge Zn N N Zn Ge N N Ge Zn N N Zn Ge N N Ge Zn N N Zn Ge N N Ge Zn N N Zn Ge N N Ge Zn N N Zn Ge N N Ge Zn N N Zn Ge N N Ge Zn N N Zn Ge N N Ge Zn N Hg S Cu S Cu S Si S S Si S Cu S Cu S Hg Hg S Cu S Cu S Si S S Si S Cu S Cu S Hg Hg S Cu S Cu S Si S S Si S Cu S Cu S Hg Hg S Cu S Cu S Si S S Si S Cu S Cu S Hg Hg S Cu S Cu S Si S S Si S Cu S Cu S Hg", "substrate_atoms": 112, "positions_from_the_learned_potential_A": [[-4.63, 5.56, 7.25], [-2.77, 5.64, 7.54], [-2.71, 2.46, 7.74], [-4.45, 2.5, 7.5], [-1.83, 3.98, 8.09], [-10.32, 4.11, 8.13], [-5.18, 0.76, 8.14], [-2.01, 0.9, 8.34], [-4.64, 4.1, 9.98], [-2.61, 4.03, 10.12], [-2.6, 0.79, 10.16], [-4.45, 0.71, 10.17], [-1.85, 5.7, 10.88], [-10.34, 5.6, 10.93], [-5.17, 2.41, 10.96], [-2.03, 2.32, 11.05], [-4.62, 5.52, 12.71], [-2.59, 5.62, 12.79], [-2.59, 2.41, 12.82], [-4.45, 2.5, 12.88], [-1.86, 3.92, 13.6], [-0.0, 4.01, 13.66], [-5.18, 0.8, 13.7], [-2.03, 0.9, 13.77], [-4.62, 4.11, 15.43], [-2.59, 4.01, 15.51], [-2.59, 0.8, 15.54], [-4.45, 0.71, 15.6], [-1.86, 5.71, 16.32], [-0.0, 5.62, 16.38], [-5.18, 2.41, 16.41], [-2.03, 2.31, 16.49], [-4.62, 5.52, 18.15], [-2.59, 5.62, 18.23], [-2.59, 2.41, 18.26], [-4.45, 2.5, 18.32], [-1.86, 3.92, 19.04], [-0.0, 4.01, 19.1], [-5.18, 0.8, 19.13], [-2.03, 0.9, 19.21], [-4.62, 4.1, 20.87], [-2.58, 4.0, 20.96], [-2.58, 0.8, 20.99], [-4.44, 0.69, 21.02], [-1.86, 5.7, 21.74], [-0.01, 5.62, 21.81], [-5.19, 2.39, 21.81], [-2.04, 2.31, 21.92], [-4.59, 5.51, 23.58], [-2.56, 5.63, 23.71], [-2.55, 2.36, 23.73], [-4.44, 2.4, 23.7], [-1.85, 3.93, 24.35], [-0.06, 4.02, 24.5], [-5.23, 0.75, 24.54], [-2.01, 0.88, 24.61], [-9.81, 5.56, 7.25], [-7.95, 5.64, 7.54], [-7.89, 2.46, 7.74], [-9.63, 2.5, 7.5], [-7.01, 3.98, 8.09], [-5.14, 4.11, 8.13], [-10.36, 0.76, 8.14], [-7.19, 0.9, 8.34], [-9.82, 4.1, 9.98], [-7.79, 4.03, 10.12], [-7.78, 0.79, 10.16], [-9.63, 0.71, 10.17], [-7.03, 5.7, 10.88], [-5.16, 5.6, 10.93], [-10.35, 2.41, 10.96], [-7.21, 2.32, 11.05], [-9.8, 5.52, 12.71], [-7.77, 5.62, 12.79], [-7.77, 2.41, 12.82], [-9.63, 2.5, 12.88], [-7.04, 3.92, 13.6], [-5.18, 4.01, 13.66], [-10.36, 0.8, 13.7], [-7.21, 0.9, 13.77], [-9.8, 4.11, 15.43], [-7.77, 4.01, 15.51], [-7.77, 0.8, 15.54], [-9.63, 0.71, 15.6], [-7.04, 5.71, 16.32], [-5.18, 5.62, 16.38], [-10.36, 2.41, 16.41], [-7.21, 2.31, 16.49], [-9.8, 5.52, 18.15], [-7.77, 5.62, 18.23], [-7.77, 2.41, 18.26], [-9.63, 2.5, 18.32], [-7.04, 3.92, 19.04], [-5.18, 4.01, 19.1], [-10.36, 0.8, 19.13], [-7.21, 0.9, 19.21], [-9.8, 4.11, 20.87], [-7.77, 4.03, 20.94], [-7.78, 0.82, 20.99], [-9.63, 0.71, 21.04], [-7.04, 5.73, 21.77], [-5.18, 5.61, 21.8], [-0.02, 2.41, 21.85], [-7.22, 2.34, 21.91], [-9.78, 5.52, 23.58], [-7.77, 5.63, 23.69], [-7.78, 2.49, 23.69], [-9.64, 2.51, 23.79], [-6.96, 3.96, 24.43], [-5.15, 3.95, 24.38], [-0.04, 0.78, 24.58], [-7.32, 0.98, 24.61], [-1.26, 1.15, 48.21], [-0.9, 3.54, 48.75], [-2.86, 4.21, 47.82], [-3.43, 6.33, 48.38], [-7.84, 1.07, 47.01], [-7.93, 3.21, 47.61], [-9.83, 4.02, 47.22], [-9.69, 6.2, 47.18], [-4.37, 2.97, 46.74], [-4.15, 0.82, 46.58], [-6.08, 6.34, 46.23], [-6.36, 4.03, 46.15], [-0.22, 3.22, 45.35], [-0.44, 0.89, 45.43], [-2.7, 0.34, 45.03], [-2.62, 4.17, 45.01], [-7.1, 0.97, 43.99], [-7.03, 3.54, 44.0], [-9.28, 4.12, 43.67], [-9.51, 0.02, 43.68], [-3.45, 0.9, 42.94], [-3.62, 3.22, 42.78], [-5.58, 4.08, 42.49], [-5.41, 6.23, 42.38], [-10.36, 3.02, 41.94], [-10.19, 0.87, 41.82], [-1.79, 0.0, 41.53], [-1.97, 4.11, 41.37], [-6.27, 3.23, 40.64], [-6.51, 0.91, 40.64], [-8.74, 0.33, 40.31], [-8.68, 4.17, 40.3], [-2.76, 0.96, 39.28], [-2.71, 3.53, 39.26], [-4.95, 4.12, 38.93], [-5.18, 0.02, 38.94], [-9.48, 0.9, 38.2], [-9.65, 3.22, 38.04], [-1.25, 4.08, 37.75], [-1.08, 6.23, 37.63], [-6.03, 3.02, 37.2], [-5.86, 0.87, 37.08], [-7.83, 0.0, 36.79], [-8.01, 4.11, 36.63], [-1.94, 3.23, 35.9], [-2.18, 0.91, 35.9], [-4.41, 0.33, 35.57], [-4.35, 4.17, 35.56], [-8.8, 0.96, 34.54], [-8.74, 3.53, 34.52], [-0.62, 4.12, 34.19], [-0.85, 0.02, 34.2], [-5.15, 0.9, 33.46], [-5.32, 3.22, 33.3], [-7.29, 4.08, 33.01], [-7.12, 6.23, 32.89], [-1.7, 3.02, 32.46], [-1.53, 0.87, 32.34], [-3.5, 0.0, 32.05], [-3.68, 4.11, 31.89], [-7.97, 3.23, 31.16], [-8.21, 0.91, 31.16], [-0.09, 0.36, 30.76], [-0.08, 4.18, 30.73], [-4.87, 0.92, 29.81], [-4.22, 3.4, 29.82], [-6.24, 4.31, 30.06], [-7.04, 6.3, 29.58], [-0.66, 0.91, 28.44], [-1.04, 3.23, 28.3], [-3.0, 4.14, 28.16], [-2.73, 6.24, 28.36], [-8.18, 2.7, 27.48], [-7.64, 0.97, 26.3], [-9.56, 6.42, 26.79], [-9.84, 4.19, 26.86], [-4.16, 3.36, 26.54], [-2.52, 0.59, 26.37], [-5.68, 0.27, 26.83], [-6.52, 4.42, 27.31]], "relaxed_positions_A": [[-4.63, 5.56, 7.25], [-2.77, 5.64, 7.54], [-2.71, 2.46, 7.74], [-4.45, 2.5, 7.5], [-1.83, 3.98, 8.09], [-10.32, 4.11, 8.13], [-5.18, 0.76, 8.14], [-2.01, 0.9, 8.34], [-4.64, 4.1, 9.98], [-2.61, 4.03, 10.12], [-2.6, 0.79, 10.16], [-4.45, 0.71, 10.17], [-1.85, 5.7, 10.88], [-10.34, 5.6, 10.93], [-5.17, 2.41, 10.96], [-2.03, 2.32, 11.05], [-4.62, 5.52, 12.71], [-2.59, 5.62, 12.79], [-2.59, 2.41, 12.82], [-4.45, 2.5, 12.88], [-1.86, 3.92, 13.6], [-0.0, 4.01, 13.66], [-5.18, 0.8, 13.7], [-2.03, 0.9, 13.77], [-4.62, 4.11, 15.43], [-2.59, 4.01, 15.51], [-2.59, 0.8, 15.54], [-4.45, 0.71, 15.6], [-1.86, 5.71, 16.32], [-0.0, 5.62, 16.38], [-5.18, 2.41, 16.41], [-2.03, 2.31, 16.49], [-4.62, 5.52, 18.15], [-2.59, 5.62, 18.23], [-2.59, 2.41, 18.26], [-4.45, 2.5, 18.32], [-1.86, 3.92, 19.04], [-0.0, 4.01, 19.1], [-5.18, 0.8, 19.13], [-2.03, 0.9, 19.21], [-4.62, 4.1, 20.87], [-2.58, 4.0, 20.96], [-2.58, 0.8, 20.98], [-4.44, 0.69, 21.03], [-1.86, 5.71, 21.75], [-0.01, 5.62, 21.81], [-5.19, 2.39, 21.81], [-2.04, 2.31, 21.93], [-4.58, 5.51, 23.58], [-2.56, 5.65, 23.71], [-2.56, 2.35, 23.74], [-4.44, 2.4, 23.71], [-1.83, 3.94, 24.32], [-0.06, 4.03, 24.45], [-5.21, 0.74, 24.56], [-1.99, 0.88, 24.63], [-9.81, 5.56, 7.25], [-7.95, 5.64, 7.54], [-7.89, 2.46, 7.74], [-9.63, 2.5, 7.5], [-7.01, 3.98, 8.09], [-5.14, 4.11, 8.13], [-10.36, 0.76, 8.14], [-7.19, 0.9, 8.34], [-9.82, 4.1, 9.98], [-7.79, 4.03, 10.12], [-7.78, 0.79, 10.16], [-9.63, 0.71, 10.17], [-7.03, 5.7, 10.88], [-5.16, 5.6, 10.93], [-10.35, 2.41, 10.96], [-7.21, 2.32, 11.05], [-9.8, 5.52, 12.71], [-7.77, 5.62, 12.79], [-7.77, 2.41, 12.82], [-9.63, 2.5, 12.88], [-7.04, 3.92, 13.6], [-5.18, 4.01, 13.66], [-10.36, 0.8, 13.7], [-7.21, 0.9, 13.77], [-9.8, 4.11, 15.43], [-7.77, 4.01, 15.51], [-7.77, 0.8, 15.54], [-9.63, 0.71, 15.6], [-7.04, 5.71, 16.32], [-5.18, 5.62, 16.38], [-10.36, 2.41, 16.41], [-7.21, 2.31, 16.49], [-9.8, 5.52, 18.15], [-7.77, 5.62, 18.23], [-7.77, 2.41, 18.26], [-9.63, 2.5, 18.32], [-7.04, 3.92, 19.04], [-5.18, 4.01, 19.1], [-10.36, 0.8, 19.13], [-7.21, 0.9, 19.21], [-9.8, 4.11, 20.87], [-7.77, 4.03, 20.94], [-7.77, 0.82, 20.99], [-9.63, 0.72, 21.05], [-7.04, 5.73, 21.77], [-5.18, 5.61, 21.8], [-0.02, 2.41, 21.85], [-7.22, 2.33, 21.92], [-9.77, 5.54, 23.58], [-7.75, 5.62, 23.69], [-7.77, 2.49, 23.69], [-9.63, 2.51, 23.8], [-6.95, 3.96, 24.42], [-5.15, 3.95, 24.38], [-0.04, 0.79, 24.59], [-7.32, 0.97, 24.61], [-1.26, 1.13, 48.26], [-0.9, 3.52, 48.79], [-2.85, 4.19, 47.87], [-3.42, 6.31, 48.42], [-7.83, 1.05, 47.05], [-7.92, 3.19, 47.65], [-9.82, 4.0, 47.26], [-9.68, 6.18, 47.22], [-4.36, 2.95, 46.78], [-4.15, 0.8, 46.62], [-6.07, 6.32, 46.28], [-6.36, 4.0, 46.19], [-0.22, 3.2, 45.39], [-0.44, 0.87, 45.47], [-2.69, 0.32, 45.07], [-2.61, 4.14, 45.05], [-7.1, 0.95, 44.04], [-7.02, 3.52, 44.04], [-9.27, 4.1, 43.72], [-9.5, -0.0, 43.72], [-3.44, 0.88, 42.98], [-3.61, 3.2, 42.82], [-5.57, 4.06, 42.53], [-5.4, 6.21, 42.42], [-10.35, 3.0, 41.98], [-10.18, 0.85, 41.86], [-1.78, -0.02, 41.58], [-1.97, 4.09, 41.41], [-6.26, 3.2, 40.68], [-6.5, 0.89, 40.68], [-8.73, 0.31, 40.35], [-8.67, 4.15, 40.34], [-2.75, 0.94, 39.32], [-2.7, 3.51, 39.3], [-4.94, 4.1, 38.98], [-5.17, -0.0, 38.98], [-9.47, 0.88, 38.24], [-9.64, 3.2, 38.08], [-1.24, 4.06, 37.79], [-1.08, 6.21, 37.68], [-6.02, 3.0, 37.24], [-5.85, 0.85, 37.12], [-7.82, -0.02, 36.84], [-8.0, 4.09, 36.67], [-1.93, 3.2, 35.94], [-2.17, 0.89, 35.94], [-4.4, 0.31, 35.61], [-4.34, 4.15, 35.6], [-8.79, 0.94, 34.58], [-8.73, 3.51, 34.56], [-0.61, 4.1, 34.24], [-0.84, -0.0, 34.24], [-5.14, 0.88, 33.5], [-5.32, 3.2, 33.34], [-7.28, 4.06, 33.05], [-7.11, 6.21, 32.94], [-1.7, 3.0, 32.5], [-1.52, 0.85, 32.38], [-3.49, -0.02, 32.09], [-3.67, 4.09, 31.93], [-7.96, 3.2, 31.2], [-8.21, 0.89, 31.2], [-0.09, 0.34, 30.8], [-0.03, 4.19, 30.85], [-4.84, 0.85, 29.9], [-4.26, 3.4, 29.86], [-6.27, 4.36, 30.05], [-7.07, 6.35, 29.56], [-0.69, 0.89, 28.5], [-1.05, 3.21, 28.37], [-3.01, 4.12, 28.23], [-2.75, 6.24, 28.39], [-8.21, 2.69, 27.43], [-7.62, 0.94, 26.31], [-9.58, 6.41, 26.79], [-9.91, 4.2, 26.9], [-4.11, 3.36, 26.55], [-2.49, 0.54, 26.39], [-5.65, 0.26, 26.83], [-6.46, 4.36, 27.35]], "largest_force_eV_per_A": 0.059}, "notes_on_the_results": {"warnings": ["The joined cell has rearranged, moving an atom of Cu in Cu₂HgSiS₄ by 1.4 Å, and another search could end elsewhere.", "The crystals have begun to react or mix, and the values include that. These atoms have lost at least half of their shortest bonds to their own crystal, and are bonded to the other: 1 S of Cu₂HgSiS₄ (from Cu to Ge), 1 Cu of Cu₂HgSiS₄ (from S to N) and 1 S of Cu₂HgSiS₄ (from Cu to Zn)."]}, "run_times": ["structure search with the learned potential PET-MAD and D3 (192 atoms): 296 s on 16 vCPUs (Intel Xeon).", "r²SCAN+rVV10 potentials and edges of a bulk crystal in our DFT code, 2 runs (16 atoms): 8 to 10 s each on 16 vCPUs (AMD EPYC).", "HSE06 band edges of a bulk crystal in our DFT code, 2 runs (16 atoms): 9 to 16 s each on 16 vCPUs (AMD EPYC).", "r²SCAN+rVV10 relaxation of a slab in our DFT code, 3 runs (80 to 192 atoms): 70 to 3,023 s each on 16 vCPUs (AMD EPYC, Intel Xeon).", "r²SCAN+rVV10 single point of a slab in our DFT code, 3 runs (80 to 192 atoms): 48 to 750 s each on 16 vCPUs (AMD EPYC, Intel Xeon)."]}